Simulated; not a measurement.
{"formula": "La2RuIr3Si4", "space_group": "P-4m2", "property": "Bader charges", "method": {"name": "r²SCAN, with Bader's analysis of the density", "program": "our DFT code", "known_error": "In our tests on over 100 crystals, our DFT code's and VASP's mean charges of an element differed by 0.01 e in the median, and by about 0.3 e at most, in perchlorates, where our DFT code's match a calculation with all the electrons."}, "notes": ["Sites are numbered by element in the order of the structure's list, and are given only where an element's atoms differ by 0.05 e or more.", "A Bader charge is not an oxidation state: in a salt it's usually smaller, and in an alloy it also counts how the atoms share the space.", "Our own script averages the atoms' charges, and gives any maximum of the density on a bond between two like atoms of a non-metal or metalloid to those atoms.", "Electrons between the atoms, as in an electride, count as an atom's unless the density has a maximum there.", "The values leave out spin–orbit coupling."], "structure": {"cell": {"a": 4.155, "c": 10.242}, "sites": [["La", "2g", 0, 0.5, 0.2473], ["Ru", "1a", 0, 0, 0], ["Ir", "1b", 0.5, 0.5, 0], ["Ir", "1c", 0.5, 0.5, 0.5], ["Ir", "1d", 0, 0, 0.5], ["Si", "2g", 0, 0.5, 0.6211], ["Si", "2g", 0, 0.5, 0.8852]], "relaxed_in": "r²SCAN", "starting_structure": "a guess, made by putting other elements into another crystal's structure, and relaxing or resizing it with learned potentials"}, "values": {"mean_charges_e": {"La": 1.59, "Ru": -0.86, "Ir": -1.54, "Si": 0.57}, "charges_of_unlike_sites_e": {"Ir1": -1.72, "Ir2": -1.45, "Ir3": -1.45, "Si1": 0.64, "Si2": 0.51}, "mean_basin_volumes_Å3": {"La": 19.9, "Ru": 18.5, "Ir": 21.8, "Si": 13.3}}, "ground_state": {"method": "r²SCAN", "program": "our DFT code", "energy_above_hull_meV_per_atom": 0, "magnetic_order": "none"}, "run_times": {"this_property": ["Our DFT code, r²SCAN single point with Bader charges (10 atoms, 486 k-points): 66 s on 4 vCPUs (AMD EPYC)."]}}